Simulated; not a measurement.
{"formula": "K2CdCl4", "space_group": "Pbam", "property": "effective masses", "method": {"name": "r²SCAN+rVV10 without spin–orbit coupling or phonons, as the bare bands' conductivity masses, averaged over each edge's carriers at 300 K", "program": "The DFT code and BoltzTraP2 26.3.1", "known_error": "We have no test on bands as narrow as its holes', whose masses depend strongly on the functional, and whose real carriers often hop as small polarons, while in our tests the electrons' masses of 12 semiconductors were 8% off HSE06's."}, "notes": ["A carrier's mass is the harmonic mean over directions.", "The distance to the next band is the least at one k-point, among the states within 0.1 eV of the edge.", "Coordinates of k are in the reciprocal axes of the conventional cell.", "The remaining notes are on the crystal's structure and ground state.", "The gap of a halide in r²SCAN+rVV10 is typically 25 to 35% too narrow, by our tests."], "caution": "The crystal's structure or ground state is in some doubt; see the notes after the results.", "values": {"electron_mass_mₑ": 0.49, "electron_masses_by_direction_mₑ": {"along c": 0.41, "along b": 0.51, "along a": 0.57}, "electron_density_of_states_mass_mₑ": 0.48, "effective_density_of_conduction_states_at_300_K_per_cm3": 8.4e+18, "conduction_bottom_at": "Γ", "distance_to_the_next_conduction_band_eV": 0.73, "hole_mass_mₑ": 3.2, "hole_masses_by_direction_mₑ": {"along b": 1.8, "along a": 4.6, "along c": 5.2}, "hole_density_of_states_mass_mₑ": 3.6, "effective_density_of_valence_states_at_300_K_per_cm3": 1.7e+20, "valence_top_at": "zone-boundary point k = (0, 0, 0.5)", "distance_to_the_next_valence_band_eV": 0.0}, "structure": {"cell": {"a": 7.66, "b": 12.154, "c": 4.148}, "sites": [["K", "4g", 0.0826, 0.3217, 0], ["Cd", "2b", 0, 0, 0.5], ["Cl", "4g", 0.2182, 0.054, 0], ["Cl", "4h", 0.1265, 0.807, 0.5]], "relaxed_in": "r²SCAN+rVV10", "starting_structure": "a guess, made by putting other elements into another crystal's structure, and relaxing or resizing it with learned potentials"}, "ground_state": {"method": "r²SCAN+rVV10", "program": "dft", "energy_above_hull_meV_per_atom": 13, "magnetic_order": "none"}, "notes_on_the_results": {"notes": ["The remaining notes are on the crystal's structure and ground state.", "Learned potentials relaxed some other structures of this formula and put them higher, and DFT didn't calculate them, so one may still be lower."]}, "run_times": {"this_property": ["r²SCAN+rVV10 single point with band energies, 6 runs (14 atoms, 30 k-points): from 6 s (bands at 36 k-points) to 21 s (bands at 320 k-points) on 16 vCPUs (AMD EPYC), summing to 79 s.", "BoltzTraP2, band interpolation and Boltzmann transport (14 atoms, 10 bands, 599 irreducible k-points): 13 s on 4 vCPUs (Intel Xeon).", "Together these used 22 vCPU-minutes."]}}